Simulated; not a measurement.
{"formula": "MgIr4Ga3", "space_group": "R-3m", "property": "orbital make-up of the electronic states", "method": {"name": "r²SCAN, with Löwdin's projections of the states", "program": "our DFT code", "known_error": "In our tests on 61 crystals, our DFT code and VASP agreed within 0.05 eV on a centre and 1 point on a share nine times in ten, but another choice of orbitals often changes a share by 10 to 60% of itself, and typically moves a centre by 0.1 eV, or by 0.3 for an early metal's d and 0.7 for a metal's p."}, "notes": ["Our DFT code projects the states on free atoms' orbitals, made orthogonal by Löwdin's method, and our own script averages over energy, so counts and shares are approximate.", "A shell's centre is the mean energy of the middle 80% of its filled states, over all its element's atoms, and its marks are the means around their 10% and 90% points. Its count includes its share of the bonds, so a formally empty shell has one too.", "Energies are from the Fermi level, and states are counted down to −12 eV, or −17 for Ga 4s and Ga 4p. A shell may have gaps between its marks, so its centre is a mean and needn't be a level. Weight in a distant band can pull a mark far out, and the centre too.", "Densities of states are of both spins, and are converged to about 5%, except beside narrow peaks and in dips. Those at the Fermi level are averaged over about 0.1 eV, so beside a steep edge they take in its tail.", "The rest of the states lies in shells that aren't named, such as most elements' outer s, or in no orbital, as between the atoms. Most metals' empty p shells aren't projected on, so their neighbours' counts and shares take in part of that weight.", "These states are calculated without spin–orbit coupling, which would split Ir 5d."], "values": {"filled_shells": {"Ir 5d": {"electrons_per_atom": 8.2, "centre_eV": -3.16, "lower_mark_eV": -5.8, "upper_mark_eV": -1.3}, "Ga 4s": {"electrons_per_atom": 1.1, "centre_eV": -8.28, "lower_mark_eV": -10.6, "upper_mark_eV": -4.6}, "Ga 4p": {"electrons_per_atom": 2.3, "centre_eV": -4.91, "lower_mark_eV": -8.8, "upper_mark_eV": -1.7}}, "states_at_the_fermi_level_per_eV_per_atom": 0.14, "mean_states_per_eV_per_atom_in_ranges_from_the_fermi_level": {"−1.5 to 0 eV": 0.43, "−0.3 to 0 eV": 0.16, "0 to 0.3 eV": 0.13, "0 to 1.5 eV": 0.36}, "shares_at_the_fermi_level_percent": {"Ir 5d": 66, "Ga 4p": 19, "Ga 4s": 2, "the rest": 13}, "states_at_the_fermi_level_per_eV_per_atom_of_its_element": {"Ir 5d": 0.18, "Ga 4s": 0.009, "Ga 4p": 0.071}}, "structure": {"cell": {"a": 4.29, "c": 20.949}, "sites": [["Mg", "3a", 0, 0, 0], ["Ir", "6c", 0, 0, 0.128], ["Ir", "6c", 0, 0, 0.3783], ["Ga", "3b", 0, 0, 0.5], ["Ga", "6c", 0, 0, 0.2536]], "relaxed_in": "r²SCAN", "starting_structure": "a guess, made by putting other elements into another crystal's structure, and relaxing or resizing it with learned potentials"}, "ground_state": {"method": "r²SCAN", "program": "our DFT code", "energy_above_hull_meV_per_atom": 0, "magnetic_order": "none"}, "notes_on_the_results": {"notes": ["Within 1.5 eV of the Fermi level the density of states, per eV and atom and averaged over about 0.1 eV, is highest (0.97) at the lower end of that range. Within 1.5 eV of the Fermi level it is lowest (0.12) at +0.35 eV."]}, "run_times": {"this_property": ["Our DFT code, r²SCAN single point with density of states (8 atoms, 10×10×10 k-mesh, 18×18×18 k-mesh for the density of states): 24 s on 16 vCPUs (AMD EPYC)."]}}